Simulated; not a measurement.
{"material": "P6₃/mmc Ti₂GaN(0001) on Pbca HfO₂(010)", "family": "metals on semiconductors and insulators", "design": {"substrate": "HfO2 Pbca", "film": "Ti2GaN", "fit": 1}, "method": "One abrupt interface between two stoichiometric slabs in vacuum, at 0 K, with the film strained to the substrate. Indices are on the axes of each space group's standard setting. Each crystal was relaxed beforehand in r²SCAN+rVV10 in VASP. The learned potential PET-MAD ranked its faces and endings, and with D3 chose the arrangement, and but for magnetic metals and some other magnets set the film's thinning and inner displacements and each slab's far face, which DFT holds as they are. r²SCAN+rVV10 in our DFT code (PAW, 480 eV, dipole correction) relaxed up to 6 Å on each side of the interface, and the same atoms of each slab alone, for up to three pairs of endings. The values are those of the pair with the highest work of separation less the cost of its two cuts, which is the potential's less what the bare slabs gain in DFT. That pair's bare substrate is then looked up in a table, made once beforehand, of the slabs that this library's calculations relaxed for the same cut of that face. The lowest in the same cell and on the same k-mesh is taken, unless one on another mesh, or in a smaller cell that tiles this one, is clearly lower. Any with more paired anions is passed over. The table's slab is run as it stands, in this cell and on this k-mesh, and here it's 0.08 J/m² lower than the search's own. So the work of separation, the substrate's bare levels and the dipole are that slab's. The bare film is the search's own, and may not be its lowest. The field that carries the joined cell's band edges to the interface is still fitted with the search's own slab. Band edges are those of the unstrained bulk crystals in HSE06, plus any spin–orbit shift, lined up by the atoms' potentials in each slab's middle, and followed to the interface along any field there. The spin–orbit shifts of HfO₂ are from r²SCAN in VASP.", "check_against_measurements": {"summary": "The barriers were compared with published measurements on 249 pairs, whatever face was measured and with a pair's two barriers related by its measured gap, and were 0.45 eV off for electrons and 0.53 for holes (root mean square), with the largest misses on wide gaps. Their differences between two substrates under one metal beat predicting none, though for electrons only narrowly without the gaps of over 5 eV, but those between two metals on one substrate didn't: they were 0.44 eV off against 0.38, though 70% of those measured at 0.2 eV or more had the right sign. The works were compared with those of 62 pairs, mostly from liquid drops on ceramics or glass and then raised by 28% (the median by which the solid metals' calculated surface energies exceed their liquids' measured surface tensions), and were 0.76 J/m² too high on average, most of all on nitrides, SiC and diamond, and their differences were worse than predicting none (1.04 against 0.54 J/m²). The dipole is unchecked. Where two metals' barriers were calculated to differ by 0.65 eV or more, the measured difference was typically a third of that, so a ranking of metals is the calculation's, and may not hold in real contacts. The 25 electron barriers that were calculated at 0.6 eV or less, with 1.5 eV or more for holes, were 0.5 eV too low on average. About a fifth of the library was added after this comparison: most of its magnets, ordered alloys and semimetals, every crystal of over 24 atoms, and those with Pr, Nd or a noble gas. Eleven electron barriers with those metals, seven of them Cr's, were then 0.77 eV off, or 0.43 without Cr on BN, which was 2.2 eV too low. Three more were stopped unfinished.", "properties": {"electron barrier": {"bar": "missed, with an error in a change of substrate of 0.63 eV, against a bar of 0.40 and 1.31 for predicting no change", "least_change_taken_as_resolved": "0.65 eV"}, "hole barrier": {"bar": "missed, with an error in a change of substrate of 0.80 eV, against a bar of 0.40 and 1.71 for predicting no change", "least_change_taken_as_resolved": "0.8 eV"}}, "failed": {"a barrier's change between two metals on one substrate": "an error of 0.44 eV, against a bar of 0.40 and 0.38 for predicting no change", "work of separation": "an error in a change of 1.04 J/m², against a bar of 0.45 and 0.54 for predicting no change"}}, "known_limit": "Against measurements of liquid metals on crystals with a gap, this method's works of separation did worse than predicting no change. They are those of ideal, clean faces, and can be many times the measured ones, above all on diamond, SiC and nitrides.", "warnings": ["Nothing tests how far the two crystals would react in time, or whether this interface could be grown. Other faces, endings or oxygen contents can give very different values."], "caution": "Some of these results are doubtful; see the notes after them.", "substrate": {"formula": "HfO2", "space_group": "Pbca", "lattice_lengths_A": [5.037, 9.968, 5.214], "face": "(010)", "cells_in_the_ending": 1, "outer_planes_before_relaxing": "O₂, Hf₂ at 0.9 Å, O₂ at 1.8 Å, O₂ at 2.3 Å", "on_the_relaxed_bare_face": "each element's outermost atom lies at a depth of 0.0 Å for O and 1.1 Å for Hf", "hse06_gap_eV": 5.99, "r2scan_rvv10_gap_without_spin_orbit_coupling_eV": 4.88, "spin_orbit_coupling_included": true, "bare_ionisation_energy_eV": 9.16, "bare_electron_affinity_eV": 3.17}, "film": {"formula": "Ti2GaN", "space_group": "P6_3/mmc", "lattice_lengths_A": [2.993, 2.993, 13.243], "face": "(0001)", "cells_in_the_ending": 1, "outer_planes_before_relaxing": "Ti, N at 1.2 Å, Ti at 2.3 Å", "on_the_relaxed_bare_face": "each element's outermost atom lies at a depth of 0.0 Å for Ti, 1.1 Å for N and 4.4 Å for Ga", "note": "The lattice lengths are the unstrained crystal's, and the bare levels the strained film's.", "bare_work_function_eV": 4.89}, "fit": "10 cells of Ti₂GaN(0001) on 3 of HfO₂(010), with [1-100] along [001], in 78.8 Å² and 224 atoms; the film is strained by +1.0% and +0.6% in the plane and −0.4% along its normal", "values": {"electron_barrier_eV": 1.02, "hole_barrier_eV": 4.97, "work_of_separation_J_per_m2": 3.15, "shortest_distance_across_A": 1.99, "interface_dipole_eV": 0.69}, "standard_errors": {}, "definitions": {"electron_barrier_eV": "The substrate's conduction edge less the Fermi level.", "hole_barrier_eV": "The Fermi level less the substrate's valence edge.", "work_of_separation_J_per_m2": "The energy to part the interface into two relaxed slabs, with the film still strained.", "shortest_distance_across_A": "The shortest distance between an atom of the substrate and one of the film.", "interface_dipole_eV": "How far joining raises the film's levels against the substrate's, from where a common vacuum level puts them."}, "search": ["the learned potential PET-MAD, with D3's dispersion, relaxed 32 placings of 2 pairs of endings, and has a work of separation of 3.88 J/m² for this one, against its own bare slabs", "HfO₂ ends, before relaxing and in one cell of its face, in O₂, Hf₂ at 0.9 Å, O₂ at 1.8 Å, O₂ at 2.3 Å", "Ti₂GaN ends, before relaxing and in one cell of its face, in Ti, N at 1.2 Å, Ti at 2.3 Å"], "other_endings": [], "bonding": "shortest distance across 1.99 Å (Ti–O, the film's atom first); contacts within 1.17 times their covalent radii and 0.7 Å of both atoms' shortest: Ti–O 20.3 per nm² at 1.99–2.49 Å, Ti–Hf 3.8 per nm² at 3.02–3.06 Å", "structure": {"cell_A": [[0.0, 5.214, 0.0], [-15.111, 0.0, 0.0], [0.0, 0.0, 46.08]], "symbols": "O O Hf Hf O O O O Hf Hf O O O O Hf Hf O O O O Hf Hf O O O O Hf Hf O O O O Hf Hf O O O O Hf Hf O O O O Hf Hf O O O O Hf Hf O O O O Hf Hf O O O O Hf Hf O O O O Hf Hf O O O O Hf Hf O O O O Hf Hf O O O O Hf Hf O O O O Hf Hf O O O O Hf Hf O O O O Hf Hf O O O O Hf Hf O O O O Hf Hf O O O O Hf Hf O O O O Hf Hf O O O O Hf Hf O O O O Hf Hf O O Ga Ti N Ti Ga Ti N Ti Ga Ti N Ti Ga Ti N Ti Ga Ti N Ti Ga Ti N Ti Ga Ti N Ti Ga Ti N Ti Ga Ti N Ti Ga Ti N Ti Ga Ti N Ti Ga Ti N Ti Ga Ti N Ti Ga Ti N Ti Ga Ti N Ti Ga Ti N Ti Ga Ti N Ti Ga Ti N Ti Ga Ti N Ti Ga Ti N Ti", "substrate_atoms": 144, "positions_from_the_learned_potential_A": [[-5.5, 4.41, 7.13], [-8.02, 3.42, 7.12], [-6.38, 2.94, 8.13], [-8.9, 4.88, 8.13], [-7.59, 1.2, 8.94], [-10.11, 1.41, 8.94], [-7.52, 3.92, 9.55], [-5.0, 3.9, 9.55], [-8.8, 2.38, 10.39], [-6.28, 0.23, 10.39], [-9.44, 0.66, 11.33], [-6.92, 1.95, 11.33], [-6.9, 4.57, 12.15], [-9.42, 3.25, 12.15], [-6.27, 2.79, 13.09], [-8.79, 5.03, 13.09], [-5.05, 1.24, 14.0], [-7.57, 1.36, 14.0], [-10.06, 3.97, 14.47], [-7.54, 3.85, 14.47], [-8.84, 2.42, 15.38], [-6.33, 0.18, 15.38], [-8.22, 0.64, 16.32], [-5.7, 1.96, 16.32], [-5.7, 4.57, 17.14], [-8.22, 3.25, 17.14], [-6.33, 2.79, 18.07], [-8.84, 5.03, 18.07], [-7.54, 1.24, 18.99], [-10.06, 1.36, 18.99], [-7.57, 3.97, 19.45], [-5.05, 3.85, 19.45], [-8.79, 2.42, 20.37], [-6.27, 0.18, 20.37], [-9.48, 0.69, 21.39], [-6.96, 1.92, 21.37], [-6.93, 4.54, 22.09], [-9.43, 3.25, 22.15], [-6.18, 2.77, 23.01], [-8.76, 5.04, 23.03], [-5.04, 1.33, 24.18], [-7.53, 1.27, 24.05], [-9.99, 3.96, 24.47], [-7.43, 3.85, 24.34], [-8.65, 2.53, 25.26], [-6.32, 0.1, 25.41], [-8.17, 4.77, 26.69], [-6.96, 2.05, 26.58], [-0.46, 4.41, 7.13], [-2.98, 3.42, 7.12], [-1.35, 2.94, 8.13], [-3.86, 4.88, 8.13], [-2.55, 1.2, 8.94], [-5.07, 1.41, 8.94], [-2.48, 3.92, 9.55], [-15.07, 3.9, 9.55], [-3.77, 2.38, 10.39], [-1.25, 0.23, 10.39], [-4.4, 0.66, 11.33], [-1.88, 1.95, 11.33], [-1.86, 4.57, 12.15], [-4.38, 3.25, 12.15], [-1.23, 2.79, 13.09], [-3.75, 5.03, 13.09], [-0.01, 1.24, 14.0], [-2.53, 1.36, 14.0], [-5.02, 3.97, 14.47], [-2.51, 3.85, 14.47], [-3.81, 2.42, 15.38], [-1.29, 0.18, 15.38], [-3.18, 0.64, 16.32], [-0.66, 1.96, 16.32], [-0.66, 4.57, 17.14], [-3.18, 3.25, 17.14], [-1.29, 2.79, 18.07], [-3.81, 5.03, 18.07], [-2.51, 1.24, 18.99], [-5.02, 1.36, 18.99], [-2.53, 3.97, 19.45], [-0.01, 3.85, 19.45], [-3.75, 2.42, 20.37], [-1.23, 0.18, 20.37], [-4.46, 0.72, 21.43], [-1.91, 1.93, 21.38], [-1.88, 4.55, 22.14], [-4.38, 3.3, 22.14], [-1.18, 2.78, 23.06], [-3.71, 5.07, 23.09], [-15.07, 1.29, 24.14], [-2.46, 1.32, 24.09], [-4.97, 4.01, 24.49], [-2.44, 3.84, 24.47], [-3.73, 2.48, 25.36], [-1.28, 0.13, 25.4], [-3.45, 0.63, 26.46], [-0.6, 2.05, 26.62], [-10.54, 4.41, 7.13], [-13.05, 3.42, 7.12], [-11.42, 2.94, 8.13], [-13.94, 4.88, 8.13], [-12.63, 1.2, 8.94], [-0.03, 1.41, 8.94], [-12.55, 3.92, 9.55], [-10.04, 3.9, 9.55], [-13.84, 2.38, 10.39], [-11.32, 0.23, 10.39], [-14.48, 0.66, 11.33], [-11.96, 1.95, 11.33], [-11.94, 4.57, 12.15], [-14.46, 3.25, 12.15], [-11.3, 2.79, 13.09], [-13.82, 5.03, 13.09], [-10.09, 1.24, 14.0], [-12.6, 1.36, 14.0], [-15.1, 3.97, 14.47], [-12.58, 3.85, 14.47], [-13.88, 2.42, 15.38], [-11.36, 0.18, 15.38], [-13.25, 0.64, 16.32], [-10.74, 1.96, 16.32], [-10.74, 4.57, 17.14], [-13.25, 3.25, 17.14], [-11.36, 2.79, 18.07], [-13.88, 5.03, 18.07], [-12.58, 1.24, 18.99], [-15.1, 1.36, 18.99], [-12.6, 3.97, 19.45], [-10.09, 3.85, 19.45], [-13.82, 2.42, 20.37], [-11.3, 0.18, 20.37], [-14.51, 0.69, 21.39], [-11.98, 1.92, 21.37], [-11.94, 4.54, 22.15], [-14.47, 3.28, 22.15], [-11.28, 2.75, 23.05], [-13.81, 5.06, 23.07], [-10.02, 1.3, 24.21], [-12.55, 1.31, 24.07], [-15.05, 4.0, 24.5], [-12.54, 3.81, 24.45], [-13.83, 2.48, 25.44], [-11.37, 0.05, 25.32], [-12.93, 0.68, 26.59], [-9.8, 2.21, 26.86], [-5.24, 4.84, 38.96], [-6.75, 3.97, 36.81], [-5.24, 3.1, 35.66], [-5.24, 4.84, 34.52], [-6.75, 3.97, 32.39], [-5.24, 4.85, 30.23], [-5.22, 3.11, 29.07], [-6.75, 3.94, 27.99], [-8.26, 4.84, 38.96], [-9.77, 3.97, 36.81], [-8.26, 3.1, 35.66], [-8.26, 4.84, 34.52], [-9.77, 3.97, 32.39], [-8.27, 4.82, 30.25], [-8.28, 3.07, 29.12], [-9.81, 3.99, 27.97], [-6.75, 2.23, 38.96], [-8.26, 1.36, 36.81], [-6.75, 0.5, 35.66], [-6.75, 2.23, 34.52], [-8.26, 1.37, 32.39], [-6.74, 2.22, 30.23], [-6.72, 0.48, 29.1], [-8.27, 1.28, 28.02], [-11.28, 4.84, 38.96], [-12.8, 3.97, 36.81], [-11.29, 3.1, 35.66], [-11.29, 4.84, 34.52], [-12.79, 3.97, 32.39], [-11.28, 4.85, 30.27], [-11.31, 3.13, 29.12], [-12.83, 4.06, 27.99], [-9.77, 2.23, 38.96], [-11.28, 1.36, 36.81], [-9.77, 0.5, 35.66], [-9.78, 2.23, 34.52], [-11.28, 1.37, 32.39], [-9.78, 2.23, 30.25], [-9.81, 0.5, 29.12], [-11.38, 1.39, 27.97], [-14.31, 4.84, 38.96], [-0.71, 3.97, 36.81], [-14.31, 3.1, 35.66], [-14.31, 4.84, 34.52], [-0.7, 3.97, 32.39], [-14.32, 4.83, 30.28], [-14.3, 3.08, 29.18], [-0.67, 3.85, 27.99], [-12.79, 2.23, 38.96], [-14.31, 1.36, 36.81], [-12.8, 0.5, 35.66], [-12.8, 2.23, 34.52], [-14.3, 1.37, 32.39], [-12.79, 2.25, 30.27], [-12.8, 0.5, 29.22], [-14.3, 1.31, 28.02], [-2.22, 4.84, 38.96], [-3.73, 3.97, 36.81], [-2.22, 3.1, 35.66], [-2.22, 4.84, 34.52], [-3.73, 3.97, 32.39], [-2.23, 4.84, 30.24], [-2.22, 3.12, 29.09], [-3.71, 4.08, 27.88], [-0.71, 2.23, 38.96], [-2.22, 1.36, 36.81], [-0.71, 0.5, 35.66], [-0.71, 2.23, 34.52], [-2.21, 1.37, 32.39], [-0.72, 2.23, 30.28], [-0.71, 0.47, 29.15], [-2.21, 1.38, 27.94], [-3.73, 2.23, 38.96], [-5.24, 1.36, 36.81], [-3.73, 0.5, 35.66], [-3.73, 2.23, 34.52], [-5.24, 1.37, 32.39], [-3.73, 2.26, 30.21], [-3.72, 0.52, 29.12], [-5.16, 1.37, 27.88]], "relaxed_positions_A": [[-5.5, 4.41, 7.13], [-8.02, 3.42, 7.12], [-6.38, 2.94, 8.13], [-8.9, 4.88, 8.13], [-7.59, 1.2, 8.94], [-10.11, 1.41, 8.94], [-7.52, 3.92, 9.55], [-5.0, 3.9, 9.55], [-8.8, 2.38, 10.39], [-6.28, 0.23, 10.39], [-9.44, 0.66, 11.33], [-6.92, 1.95, 11.33], [-6.9, 4.57, 12.15], [-9.42, 3.25, 12.15], [-6.27, 2.79, 13.09], [-8.79, 5.03, 13.09], [-5.05, 1.24, 14.0], [-7.57, 1.36, 14.0], [-10.06, 3.97, 14.47], [-7.54, 3.85, 14.47], [-8.84, 2.42, 15.38], [-6.33, 0.18, 15.38], [-8.22, 0.64, 16.32], [-5.7, 1.96, 16.32], [-5.7, 4.57, 17.14], [-8.22, 3.25, 17.14], [-6.33, 2.79, 18.07], [-8.84, 5.03, 18.07], [-7.54, 1.24, 18.99], [-10.06, 1.36, 18.99], [-7.57, 3.97, 19.45], [-5.05, 3.85, 19.45], [-8.79, 2.42, 20.37], [-6.27, 0.18, 20.37], [-9.43, 0.66, 21.33], [-6.91, 1.96, 21.32], [-6.91, 4.56, 22.08], [-9.4, 3.24, 22.13], [-6.18, 2.79, 23.02], [-8.77, 5.05, 23.05], [-5.05, 1.35, 24.17], [-7.55, 1.3, 24.02], [-10.01, 3.96, 24.45], [-7.44, 3.85, 24.32], [-8.67, 2.55, 25.29], [-6.32, 0.14, 25.4], [-8.24, 4.67, 26.64], [-7.07, 1.98, 26.59], [-0.46, 4.41, 7.13], [-2.98, 3.42, 7.12], [-1.35, 2.94, 8.13], [-3.86, 4.88, 8.13], [-2.55, 1.2, 8.94], [-5.07, 1.41, 8.94], [-2.48, 3.92, 9.55], [-15.07, 3.9, 9.55], [-3.77, 2.38, 10.39], [-1.25, 0.23, 10.39], [-4.4, 0.66, 11.33], [-1.88, 1.95, 11.33], [-1.86, 4.57, 12.15], [-4.38, 3.25, 12.15], [-1.23, 2.79, 13.09], [-3.75, 5.03, 13.09], [-0.01, 1.24, 14.0], [-2.53, 1.36, 14.0], [-5.02, 3.97, 14.47], [-2.51, 3.85, 14.47], [-3.81, 2.42, 15.38], [-1.29, 0.18, 15.38], [-3.18, 0.64, 16.32], [-0.66, 1.96, 16.32], [-0.66, 4.57, 17.14], [-3.18, 3.25, 17.14], [-1.29, 2.79, 18.07], [-3.81, 5.03, 18.07], [-2.51, 1.24, 18.99], [-5.02, 1.36, 18.99], [-2.53, 3.97, 19.45], [-0.01, 3.85, 19.45], [-3.75, 2.42, 20.37], [-1.23, 0.18, 20.37], [-4.42, 0.69, 21.37], [-1.85, 1.97, 21.28], [-1.86, 4.55, 22.1], [-4.37, 3.28, 22.12], [-1.17, 2.78, 23.05], [-3.69, 5.08, 23.11], [-15.05, 1.27, 24.06], [-2.47, 1.36, 23.89], [-4.98, 4.04, 24.46], [-2.44, 3.85, 24.43], [-3.69, 2.47, 25.35], [-1.21, 0.14, 25.43], [-3.03, 0.71, 26.21], [-0.55, 1.96, 26.53], [-10.54, 4.41, 7.13], [-13.05, 3.42, 7.12], [-11.42, 2.94, 8.13], [-13.94, 4.88, 8.13], [-12.63, 1.2, 8.94], [-0.03, 1.41, 8.94], [-12.55, 3.92, 9.55], [-10.04, 3.9, 9.55], [-13.84, 2.38, 10.39], [-11.32, 0.23, 10.39], [-14.48, 0.66, 11.33], [-11.96, 1.95, 11.33], [-11.94, 4.57, 12.15], [-14.46, 3.25, 12.15], [-11.3, 2.79, 13.09], [-13.82, 5.03, 13.09], [-10.09, 1.24, 14.0], [-12.6, 1.36, 14.0], [-15.1, 3.97, 14.47], [-12.58, 3.85, 14.47], [-13.88, 2.42, 15.38], [-11.36, 0.18, 15.38], [-13.25, 0.64, 16.32], [-10.74, 1.96, 16.32], [-10.74, 4.57, 17.14], [-13.25, 3.25, 17.14], [-11.36, 2.79, 18.07], [-13.88, 5.03, 18.07], [-12.58, 1.24, 18.99], [-15.1, 1.36, 18.99], [-12.6, 3.97, 19.45], [-10.09, 3.85, 19.45], [-13.82, 2.42, 20.37], [-11.3, 0.18, 20.37], [-14.46, 0.66, 21.32], [-11.93, 1.95, 21.31], [-11.89, 4.56, 22.13], [-14.42, 3.27, 22.1], [-11.28, 2.76, 23.06], [-13.81, 5.07, 23.07], [-10.03, 1.3, 24.16], [-12.54, 1.33, 24.02], [-15.05, 3.96, 24.42], [-12.57, 3.85, 24.4], [-13.82, 2.52, 25.48], [-11.39, 0.05, 25.33], [-12.96, 0.77, 26.5], [-9.9, 2.1, 26.8], [-5.35, 4.79, 38.99], [-6.86, 3.93, 36.84], [-5.35, 3.06, 35.7], [-5.35, 4.8, 34.55], [-6.86, 3.93, 32.42], [-5.34, 4.8, 30.25], [-5.33, 3.08, 29.11], [-6.88, 3.87, 28.0], [-8.37, 4.79, 38.99], [-9.88, 3.93, 36.84], [-8.37, 3.06, 35.7], [-8.37, 4.8, 34.55], [-9.88, 3.93, 32.42], [-8.37, 4.77, 30.28], [-8.39, 3.02, 29.12], [-9.92, 3.91, 27.99], [-6.86, 2.18, 38.99], [-8.37, 1.32, 36.84], [-6.86, 0.45, 35.7], [-6.86, 2.19, 34.55], [-8.37, 1.32, 32.42], [-6.86, 2.18, 30.27], [-6.86, 0.42, 29.15], [-8.38, 1.21, 28.03], [-11.39, 4.79, 38.99], [-12.91, 3.93, 36.84], [-11.4, 3.06, 35.7], [-11.4, 4.8, 34.55], [-12.9, 3.93, 32.42], [-11.39, 4.8, 30.28], [-11.41, 3.08, 29.13], [-12.93, 4.0, 28.0], [-9.88, 2.18, 38.99], [-11.39, 1.32, 36.84], [-9.88, 0.45, 35.7], [-9.89, 2.19, 34.55], [-11.39, 1.32, 32.42], [-9.88, 2.19, 30.27], [-9.92, 0.45, 29.15], [-11.45, 1.37, 27.99], [-14.42, 4.79, 38.99], [-0.82, 3.93, 36.84], [-14.42, 3.06, 35.7], [-14.42, 4.8, 34.55], [-0.81, 3.93, 32.42], [-14.42, 4.79, 30.29], [-14.39, 3.03, 29.16], [-0.78, 3.82, 28.0], [-12.9, 2.18, 38.99], [-14.42, 1.32, 36.84], [-12.91, 0.45, 35.7], [-12.91, 2.19, 34.55], [-14.41, 1.32, 32.42], [-12.89, 2.2, 30.3], [-12.9, 0.46, 29.2], [-14.39, 1.27, 28.03], [-2.33, 4.79, 38.99], [-3.84, 3.93, 36.84], [-2.33, 3.06, 35.7], [-2.33, 4.8, 34.55], [-3.83, 3.93, 32.42], [-2.34, 4.8, 30.25], [-2.33, 3.05, 29.12], [-3.83, 3.97, 27.97], [-0.82, 2.18, 38.99], [-2.33, 1.32, 36.84], [-0.82, 0.45, 35.7], [-0.82, 2.19, 34.55], [-2.32, 1.32, 32.42], [-0.82, 2.19, 30.29], [-0.81, 0.43, 29.14], [-2.29, 1.32, 27.96], [-3.84, 2.18, 38.99], [-5.35, 1.32, 36.84], [-3.84, 0.45, 35.7], [-3.84, 2.19, 34.55], [-5.35, 1.32, 32.42], [-3.84, 2.2, 30.24], [-3.85, 0.5, 29.06], [-5.42, 1.38, 27.98]], "largest_force_eV_per_A": 0.051}, "notes_on_the_results": {"warnings": ["The joined cell has rearranged, moving an atom of O in HfO₂ by 1.4 Å, and another search could end elsewhere.", "The crystals have begun to react or mix, and the values include that. These atoms have lost at least half of their shortest bonds to their own crystal, and are bonded to the other: 1 O of HfO₂ (from Hf to Ti).", "Alone, the slab of HfO₂ has rearranged, moving an atom of O by 2.1 Å. Its bare levels are that slab's, and the work is measured against it.", "The method joins the film to the table's slab again only where under 0.5 J/m² of work is left, so this joined cell is the search's own, and may not be the lowest. A lower one would have a higher work, and could have another line-up and dipole.", "The comparison with measurements had each search's own bare slabs and joined cell, so it doesn't test a work that is found this way."]}, "run_times": ["structure search with the learned potential PET-MAD and D3 (224 atoms): 405 s on 16 vCPUs (Intel Xeon).", "r²SCAN+rVV10 potentials and edges of a bulk crystal in our DFT code (24 atoms): 12 s on 16 vCPUs (Intel Xeon).", "HSE06 band edges of a bulk crystal in our DFT code (24 atoms): 25 s on 60 vCPUs (AMD EPYC).", "r²SCAN+rVV10 relaxation of a slab in our DFT code, 3 runs (80 to 224 atoms): 107 to 2,228 s each on 16 vCPUs (AMD EPYC, Intel Xeon).", "r²SCAN+rVV10 single point of a slab in our DFT code, 3 runs (80 to 224 atoms): 59 to 783 s each on 16 vCPUs (AMD EPYC).", "r²SCAN+rVV10 single point of the table's slab in our DFT code (144 atoms): 178 s on 16 vCPUs (AMD EPYC).", "HSE06 band edges of HfO₂, at listed points and over the zone, in our DFT code (24 atoms): 34 s on 16 vCPUs (AMD EPYC)."]}